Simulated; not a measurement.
{"formula": "Nd2(CO3)3", "space_group": "I2_13", "property": "Bader charges", "method": {"name": "r²SCAN, with Bader's analysis of the density", "program": "our DFT code", "known_error": "In our tests on ten compounds of lanthanides with 4f in the core, our DFT code's charge on the lanthanide was 0.03 to 0.08 e higher than VASP's, and no other element's differed by more."}, "notes": ["A Bader charge is not an oxidation state: in a salt it's usually smaller, and in an alloy it also counts how the atoms share the space.", "Our own script averages the atoms' charges, and gives any maximum of the density on a bond between two like atoms of a non-metal or metalloid to those atoms.", "The remaining notes are on the crystal's structure and ground state.", "Nd is calculated as trivalent, with its 4f electrons held in the core, so their moment and levels are left out. Its PAW file is pslibrary's, regenerated with an added f projector that was set by agreement with VASP.", "The gap in r²SCAN is usually too narrow, but the 4f levels that are left out, above all Pr's and Tb's, can really lie inside a wide gap, and make the real one narrower still."], "structure": {"cell": {"a": 9.387}, "sites": [["Nd", "8a", 0.0259, 0.0259, 0.0259], ["C", "12b", 0.3324, 0, 0.25], ["O", "12b", 0.4698, 0, 0.25], ["O", "24c", 0.0064, 0.369, 0.2667]], "relaxed_in": "r²SCAN", "starting_structure": "a guess, made by putting other elements into another crystal's structure, and relaxing or resizing it with learned potentials"}, "values": {"mean_charges_e": {"Nd": 2.35, "C": 2.38, "O": -1.31}, "mean_basin_volumes_Å3": {"Nd": 16.4, "C": 3.3, "O": 15.7}}, "ground_state": {"method": "r²SCAN", "program": "our DFT code", "energy_above_hull_meV_per_atom": 0, "magnetic_order_without_4f_moments": "none"}, "notes_on_the_results": {"notes": ["The basins leave out 11% of the cell, where the density is under 0.001 electrons per bohr³."]}, "run_times": {"this_property": ["Our DFT code, r²SCAN single point with Bader charges (28 atoms, 5×5×5 k-mesh): 78 s on 4 vCPUs (Intel Xeon)."]}}